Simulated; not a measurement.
{"series": "Ordered monolayers: R = octadecyl; bare wurtzite ZnO(10-10); 4.47 molecules per nm²", "what_changes": "the head", "about": "These values are gathered from the members' own records, and the series may have further members that aren't given here. A pair of members is compared in the methods that have both. The methods disagree on it if two put it in opposite orders, each by more than any stated margin, and it's otherwise too close to tell if one is within that margin. Signs are counted likewise. A percentage is null where the mean size is within the margin. Agreement between methods doesn't show that they're right.", "quantities": [{"quantity": "the energy of the equation, per molecule, in eV", "members": [{"member": "R–COOH → RCOO* + H*", "rev-vdW-DF2": -3.41, "r²SCAN+rVV10": -3.57, "optB88-vdW": -4.15, "BEEF-vdW": -3.03}, {"member": "R–NH₂ → RNH₂*", "rev-vdW-DF2": -2.73, "r²SCAN+rVV10": -2.89, "optB88-vdW": -3.43, "BEEF-vdW": -2.08}, {"member": "R–OH → RO* + H*", "note": "Protons moved as it relaxed. In each cell the molecules have given 2 to the face, where by the equation they give 3. The values are of the relaxed structure.", "rev-vdW-DF2": -2.84, "r²SCAN+rVV10": -3.0, "optB88-vdW": -3.54, "BEEF-vdW": -2.2}, {"member": "R–SH → RS* + H*", "rev-vdW-DF2": -3.17, "r²SCAN+rVV10": -3.35, "optB88-vdW": -3.86, "BEEF-vdW": -2.62}], "agreement": {"margin": 0.1, "r²SCAN+rVV10 against rev-vdW-DF2": {"on_each_member's_sign": {"agree": 4, "disagree": 0}, "on_each_pair's_order": {"agree": 6, "disagree": 0}, "mean_difference": -0.165, "mean_absolute_difference_as_percent_of_the_mean_size": 5.4, "mean_absolute_difference_in_changes_between_members_as_percent_of_their_mean_size": 2.5}, "optB88-vdW against rev-vdW-DF2": {"on_each_member's_sign": {"agree": 4, "disagree": 0}, "on_each_pair's_order": {"agree": 6, "disagree": 0}, "mean_difference": -0.708, "mean_absolute_difference_as_percent_of_the_mean_size": 23.3, "mean_absolute_difference_in_changes_between_members_as_percent_of_their_mean_size": 6.3}, "BEEF-vdW against rev-vdW-DF2": {"on_each_member's_sign": {"agree": 4, "disagree": 0}, "on_each_pair's_order": {"agree": 6, "disagree": 0}, "mean_difference": 0.555, "mean_absolute_difference_as_percent_of_the_mean_size": 18.3, "mean_absolute_difference_in_changes_between_members_as_percent_of_their_mean_size": 38.0}}}, {"quantity": "the change of work function, in eV"}]}